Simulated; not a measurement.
{"formula": "CaMn4In8", "space_group": "I4/mmm", "property": "plasma frequency and Fermi velocity", "method": {"name": "r²SCAN", "program": "The DFT code and BoltzTraP2 26.3.1", "known_error": "In our tests on 28 metals, its plasma frequencies missed the measured ones by 13% in the median and were mostly too high, most of all in the magnets Fe and FeSn, at 1.7 and 2.6 times the measured."}, "notes": ["BoltzTraP2 interpolated the bands from 9247 irreducible k-points. The sums over the Fermi surface are at 300 K, without spin–orbit coupling. The plasma frequency is Drude's, unscreened. All electrons are taken to have one mean free path λ, which isn't calculated. Correlations that make electrons heavier are left out.", "These are the figures of the magnetic order that is given, and can change much with that order.", "The remaining notes are on the crystal's structure and ground state.", "A non-collinear magnetic order, of which none was calculated, may be lower.", "r²SCAN can give a metal moments that are too large, or that the real one lacks, and can choose the wrong order."], "caution": "The crystal's structure or ground state is in some doubt; see the notes after the results.", "structure": {"cell": {"a": 9.769, "c": 5.875}, "sites": [["Ca", "2a", 0, 0, 0], ["Mn", "8f", 0.25, 0.25, 0.25], ["In", "8i", 0.3303, 0, 0], ["In", "8j", 0.2739, 0.5, 0]], "relaxed_in": "r²SCAN", "starting_structure": "a guess, made by putting other elements into a known structure and scaling its cell"}, "values": {"plasma_frequency_eV": 4.33, "rms_fermi_velocity_1e5_m_per_s": 6.02, "resistivity_times_mean_free_path_1e-16_ohm_m2": 17.4, "lowest_plasma_frequency_eV": 4.21, "highest_plasma_frequency_eV": 4.57, "resistivity_times_mean_free_path_along_best_axis_1e-16_ohm_m2": 16.2, "resistivity_times_mean_free_path_along_worst_axis_1e-16_ohm_m2": 18.0, "spin_polarisation_of_current_percent": 26}, "ground_state": {"method": "r²SCAN", "program": "dft", "energy_above_hull_meV_per_atom": 30, "magnetic_order": "ferromagnetic", "kind_of_order_is_decided_in_this_method": false}, "notes_on_the_results": {"notes": ["The plasma frequency is 4.21 eV in the ab plane and 4.57 along c, with a root mean square of 4.33.", "The resistivity times λ is 18.0 × 10⁻¹⁶ Ω m² in the ab plane and 16.2 along c, with a harmonic mean of 17.4.", "The mean plasma frequency is 3.44 eV for the majority spin and 2.64 eV for the minority spin, which add in squares. In these sums the two spins have 0.16 and 0.27 states per eV and atom, with root-mean-square velocities of 7.84 and 4.63 × 10⁵ m/s. With one relaxation time, the current's spin polarisation is 26%, in favour of the majority spin.", "The remaining notes are on the crystal's structure and ground state.", "The magnetic order is undecided, since the lowest states are too close to rank with confidence."]}, "run_times": {"this_property": ["r²SCAN single point with band energies, 37 runs (13 atoms, 360 k-points, spin-polarised): from 28 s (bands at 36 k-points) to 2.2 min (bands at 544 k-points) on 16 vCPUs, summing to 50 min.", "BoltzTraP2, band interpolation and Boltzmann transport, 5 runs (13 atoms): from 7 s (14 bands, 36 irreducible k-points) to 20 s (15 bands, 1,269 irreducible k-points) on 4 vCPUs, summing to 59 s.", "BoltzTraP2, band interpolation and Boltzmann transport, 2 runs (13 atoms, 15 bands): 2.4 min (3,534 irreducible k-points) and 6.8 min (9,247 irreducible k-points) on 32 vCPUs (AMD EPYC).", "Together these used 18 vCPU-hours."]}}